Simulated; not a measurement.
{"series": "On oxides, PF₅ hands one F to a metal atom, while the rest of it bonds to an O atom", "what_changes": "the surface", "about": "These values are gathered from the members' own records, and the series may have further members that aren't given here. A pair of members is compared in the methods that have both. The methods disagree on it if two put it in opposite orders, each by more than any stated margin, and it's otherwise too close to tell if one is within that margin. Signs are counted likewise. A percentage is null where the mean size is within the margin. Agreement between methods doesn't show that they're right.", "quantities": [{"quantity": "the barrier from the lowest earlier minimum on the surface to the saddle, in eV", "methods_and_checks": ["A model of a step in thermal atomic layer etching. Materials and reagents are varied systematically, so this pair needn't be a known or workable etch. A star marks what is bound to the surface. Each gas is the one written molecule, though some would condense or form dimers, as those of Al and Ga do strongly. Plane-wave PAW DFT on slabs in the DFT code, with no zero-point terms. A learned potential proposed the structures, r²SCAN+rVV10 converged them, and any other method is a single point on those. This sort of step hasn't been checked against measurements on surfaces. RPBE has no dispersion term, so can put a state that dispersion binds, as it does a large adsorbed molecule, far too high. The methods' agreement is therefore also counted without it. A search with twice the effort and another seed led DFT to a highest saddle or a product over 0.1 eV lower in 8 of 28 repeated cases (by up to 1.19 eV), and to another sort of outcome in 3. On bare oxides alone, it found a lower one in 4 of 7. Products in which the halogen has also taken the site of one of the surface's O weren't sought, so the series leave out the few that turned up. "], "members": [{"member": "amorphous SiO₂ with 1.4 free OH per nm²", "note": "O* + PF₅ → O–PF₄* + F*. P goes to a bridging O of the same Si atom. The P–O bond forms before the path's start. A rough scan in DFT found no higher saddle on the way into that adduct. The reacting Si is in a strained three-membered ring, so it's probably more reactive than most of a silica surface. It's on the prepared surface, which can rebuild to a lower form. Its own record lists a doubt.", "r²SCAN+rVV10": 0.39, "HSE06-D3(BJ)": 0.43, "rev-vdW-DF2": 0.43, "RPBE": 0.56, "ωB97M-V": 0.41}, {"member": "bare MgO(100)", "note": "O* + PF₅ → O–PF₄* + F*. P goes to a bridging O that isn't bonded to that Mg atom. The P–O bond forms before the path's start. A rough scan in DFT found no higher saddle on the way into that adduct. Its path's highest saddle is another motion's."}, {"member": "bare rutile SnO₂(110)", "note": "O* + PF₅ → O–PF₄* + F*. P goes to a bridging O that isn't bonded to that Sn atom. The P–O bond forms before the path's start. Any barrier on the way into that adduct is unknown. Its path's highest saddle is another motion's."}, {"member": "bare wurtzite ZnO(10-10)", "note": "O* + PF₅ → O–PF₄* + F*. P goes to a bridging O that isn't bonded to that Zn atom. The P–O bond forms before the path's start. Any barrier on the way into that adduct is unknown.", "r²SCAN+rVV10": 0.45, "HSE06-D3(BJ)": 0.53, "rev-vdW-DF2": 0.38, "RPBE": 0.27, "ωB97M-V": 0.48}, {"member": "bare α-MoO₃(010)", "note": "O* + PF₅ → O–PF₄* + F*. P goes to a terminal O that isn't bonded to that Mo atom. The ligand lands beside the reacting atom. No path was found."}], "agreement": {"margin": 0.03, "all methods but RPBE": {"on_each_member's_sign": {"agree": 2, "disagree": 0}, "on_each_pair's_order": {"agree": 0, "disagree": 1}}, "all methods": {"on_each_member's_sign": {"agree": 2, "disagree": 0}, "on_each_pair's_order": {"agree": 0, "disagree": 1}}, "HSE06-D3(BJ) against r²SCAN+rVV10": {"on_each_member's_sign": {"agree": 2, "disagree": 0}, "on_each_pair's_order": {"agree": 1, "disagree": 0}, "mean_difference": 0.06, "mean_absolute_difference_as_percent_of_the_mean_size": 14.3, "mean_absolute_difference_in_changes_between_members_as_percent_of_their_mean_size": 66.7}, "rev-vdW-DF2 against r²SCAN+rVV10": {"on_each_member's_sign": {"agree": 2, "disagree": 0}, "on_each_pair's_order": {"agree": 0, "disagree": 1}, "mean_difference": -0.015, "mean_absolute_difference_as_percent_of_the_mean_size": 13.1, "mean_absolute_difference_in_changes_between_members_as_percent_of_their_mean_size": 183.3}, "ωB97M-V against r²SCAN+rVV10": {"on_each_member's_sign": {"agree": 2, "disagree": 0}, "on_each_pair's_order": {"agree": 1, "disagree": 0}, "mean_difference": 0.025, "mean_absolute_difference_as_percent_of_the_mean_size": 6.0, "mean_absolute_difference_in_changes_between_members_as_percent_of_their_mean_size": 16.7}, "RPBE against r²SCAN+rVV10": {"on_each_member's_sign": {"agree": 2, "disagree": 0}, "on_each_pair's_order": {"agree": 0, "disagree": 1}, "mean_difference": -0.005, "mean_absolute_difference_as_percent_of_the_mean_size": 41.7, "mean_absolute_difference_in_changes_between_members_as_percent_of_their_mean_size": 583.3}}}, {"quantity": "the largest rise on the whole way from the reactants to the products, any desorption included, in eV", "methods_and_checks": ["A model of a step in thermal atomic layer etching. Materials and reagents are varied systematically, so this pair needn't be a known or workable etch. A star marks what is bound to the surface. Each gas is the one written molecule, though some would condense or form dimers, as those of Al and Ga do strongly. Plane-wave PAW DFT on slabs in the DFT code, with no zero-point terms. A learned potential proposed the structures, r²SCAN+rVV10 converged them, and any other method is a single point on those. This sort of step hasn't been checked against measurements on surfaces. RPBE has no dispersion term, so can put a state that dispersion binds, as it does a large adsorbed molecule, far too high. The methods' agreement is therefore also counted without it. A search with twice the effort and another seed led DFT to a highest saddle or a product over 0.1 eV lower in 8 of 28 repeated cases (by up to 1.19 eV), and to another sort of outcome in 3. On bare oxides alone, it found a lower one in 4 of 7. Products in which the halogen has also taken the site of one of the surface's O weren't sought, so the series leave out the few that turned up. "], "members": [{"member": "amorphous SiO₂ with 1.4 free OH per nm²", "note": "O* + PF₅ → O–PF₄* + F*. P goes to a bridging O of the same Si atom. The P–O bond forms before the path's start. A rough scan in DFT found no higher saddle on the way into that adduct. The reacting Si is in a strained three-membered ring, so it's probably more reactive than most of a silica surface. It's on the prepared surface, which can rebuild to a lower form. Its own record lists a doubt.", "r²SCAN+rVV10": 0.39, "HSE06-D3(BJ)": 0.43, "rev-vdW-DF2": 0.43, "RPBE": 0.87, "ωB97M-V": 0.41}, {"member": "bare MgO(100)", "note": "O* + PF₅ → O–PF₄* + F*. P goes to a bridging O that isn't bonded to that Mg atom. The P–O bond forms before the path's start. A rough scan in DFT found no higher saddle on the way into that adduct. Its path's highest saddle is another motion's."}, {"member": "bare rutile SnO₂(110)", "note": "O* + PF₅ → O–PF₄* + F*. P goes to a bridging O that isn't bonded to that Sn atom. The P–O bond forms before the path's start. Any barrier on the way into that adduct is unknown. Its path's highest saddle is another motion's."}, {"member": "bare wurtzite ZnO(10-10)", "note": "O* + PF₅ → O–PF₄* + F*. P goes to a bridging O that isn't bonded to that Zn atom. The P–O bond forms before the path's start. Any barrier on the way into that adduct is unknown.", "r²SCAN+rVV10": 0.45, "HSE06-D3(BJ)": 0.53, "rev-vdW-DF2": 0.38, "RPBE": 0.27, "ωB97M-V": 0.48}, {"member": "bare α-MoO₃(010)", "note": "O* + PF₅ → O–PF₄* + F*. P goes to a terminal O that isn't bonded to that Mo atom. The ligand lands beside the reacting atom. No path was found."}], "agreement": {"margin": 0.03, "all methods but RPBE": {"on_each_member's_sign": {"agree": 2, "disagree": 0}, "on_each_pair's_order": {"agree": 0, "disagree": 1}}, "all methods": {"on_each_member's_sign": {"agree": 2, "disagree": 0}, "on_each_pair's_order": {"agree": 0, "disagree": 1}}, "HSE06-D3(BJ) against r²SCAN+rVV10": {"on_each_member's_sign": {"agree": 2, "disagree": 0}, "on_each_pair's_order": {"agree": 1, "disagree": 0}, "mean_difference": 0.06, "mean_absolute_difference_as_percent_of_the_mean_size": 14.3, "mean_absolute_difference_in_changes_between_members_as_percent_of_their_mean_size": 66.7}, "rev-vdW-DF2 against r²SCAN+rVV10": {"on_each_member's_sign": {"agree": 2, "disagree": 0}, "on_each_pair's_order": {"agree": 0, "disagree": 1}, "mean_difference": -0.015, "mean_absolute_difference_as_percent_of_the_mean_size": 13.1, "mean_absolute_difference_in_changes_between_members_as_percent_of_their_mean_size": 183.3}, "ωB97M-V against r²SCAN+rVV10": {"on_each_member's_sign": {"agree": 2, "disagree": 0}, "on_each_pair's_order": {"agree": 1, "disagree": 0}, "mean_difference": 0.025, "mean_absolute_difference_as_percent_of_the_mean_size": 6.0, "mean_absolute_difference_in_changes_between_members_as_percent_of_their_mean_size": 16.7}, "RPBE against r²SCAN+rVV10": {"on_each_member's_sign": {"agree": 2, "disagree": 0}, "on_each_pair's_order": {"agree": 0, "disagree": 1}, "mean_difference": 0.15, "mean_absolute_difference_as_percent_of_the_mean_size": 78.6, "mean_absolute_difference_in_changes_between_members_as_percent_of_their_mean_size": 1100.0}}}, {"quantity": "the saddle's energy from the gas, in eV", "methods_and_checks": ["A model of a step in thermal atomic layer etching. Materials and reagents are varied systematically, so this pair needn't be a known or workable etch. A star marks what is bound to the surface. Each gas is the one written molecule, though some would condense or form dimers, as those of Al and Ga do strongly. Plane-wave PAW DFT on slabs in the DFT code, with no zero-point terms. A learned potential proposed the structures, r²SCAN+rVV10 converged them, and any other method is a single point on those. This sort of step hasn't been checked against measurements on surfaces. RPBE has no dispersion term, so can put a state that dispersion binds, as it does a large adsorbed molecule, far too high. The methods' agreement is therefore also counted without it. A search with twice the effort and another seed led DFT to a highest saddle or a product over 0.1 eV lower in 8 of 28 repeated cases (by up to 1.19 eV), and to another sort of outcome in 3. On bare oxides alone, it found a lower one in 4 of 7. Products in which the halogen has also taken the site of one of the surface's O weren't sought, so the series leave out the few that turned up. "], "members": [{"member": "amorphous SiO₂ with 1.4 free OH per nm²", "note": "O* + PF₅ → O–PF₄* + F*. P goes to a bridging O of the same Si atom. The P–O bond forms before the path's start. A rough scan in DFT found no higher saddle on the way into that adduct. The reacting Si is in a strained three-membered ring, so it's probably more reactive than most of a silica surface. It's on the prepared surface, which can rebuild to a lower form. Its own record lists a doubt.", "r²SCAN+rVV10": -0.23, "HSE06-D3(BJ)": -0.1, "rev-vdW-DF2": -0.01, "RPBE": 0.87, "ωB97M-V": -0.17}, {"member": "bare MgO(100)", "note": "O* + PF₅ → O–PF₄* + F*. P goes to a bridging O that isn't bonded to that Mg atom. The P–O bond forms before the path's start. A rough scan in DFT found no higher saddle on the way into that adduct. Its path's highest saddle is another motion's."}, {"member": "bare rutile SnO₂(110)", "note": "O* + PF₅ → O–PF₄* + F*. P goes to a bridging O that isn't bonded to that Sn atom. The P–O bond forms before the path's start. Any barrier on the way into that adduct is unknown. Its path's highest saddle is another motion's."}, {"member": "bare wurtzite ZnO(10-10)", "note": "O* + PF₅ → O–PF₄* + F*. P goes to a bridging O that isn't bonded to that Zn atom. The P–O bond forms before the path's start. Any barrier on the way into that adduct is unknown.", "r²SCAN+rVV10": -1.57, "HSE06-D3(BJ)": -1.45, "rev-vdW-DF2": -1.21, "RPBE": -0.34, "ωB97M-V": -1.66}, {"member": "bare α-MoO₃(010)", "note": "O* + PF₅ → O–PF₄* + F*. P goes to a terminal O that isn't bonded to that Mo atom. The ligand lands beside the reacting atom. No path was found."}], "agreement": {"margin": 0.03, "all methods but RPBE": {"on_each_member's_sign": {"agree": 1, "disagree": 0, "too_close_to_tell": 1}, "on_each_pair's_order": {"agree": 1, "disagree": 0}}, "all methods": {"on_each_member's_sign": {"agree": 1, "disagree": 1}, "on_each_pair's_order": {"agree": 1, "disagree": 0}}, "HSE06-D3(BJ) against r²SCAN+rVV10": {"on_each_member's_sign": {"agree": 2, "disagree": 0}, "on_each_pair's_order": {"agree": 1, "disagree": 0}, "mean_difference": 0.125, "mean_absolute_difference_as_percent_of_the_mean_size": 13.9, "mean_absolute_difference_in_changes_between_members_as_percent_of_their_mean_size": 0.7}, "rev-vdW-DF2 against r²SCAN+rVV10": {"on_each_member's_sign": {"agree": 1, "disagree": 0, "too_close_to_tell": 1}, "on_each_pair's_order": {"agree": 1, "disagree": 0}, "mean_difference": 0.29, "mean_absolute_difference_as_percent_of_the_mean_size": 32.2, "mean_absolute_difference_in_changes_between_members_as_percent_of_their_mean_size": 10.4}, "ωB97M-V against r²SCAN+rVV10": {"on_each_member's_sign": {"agree": 2, "disagree": 0}, "on_each_pair's_order": {"agree": 1, "disagree": 0}, "mean_difference": -0.015, "mean_absolute_difference_as_percent_of_the_mean_size": 8.3, "mean_absolute_difference_in_changes_between_members_as_percent_of_their_mean_size": 11.2}, "RPBE against r²SCAN+rVV10": {"on_each_member's_sign": {"agree": 1, "disagree": 1}, "on_each_pair's_order": {"agree": 1, "disagree": 0}, "mean_difference": 1.17, "mean_absolute_difference_as_percent_of_the_mean_size": 129.4, "mean_absolute_difference_in_changes_between_members_as_percent_of_their_mean_size": 9.7}}}, {"quantity": "the adsorption energy, in eV", "methods_and_checks": ["A model of a step in thermal atomic layer etching. Materials and reagents are varied systematically, so this pair needn't be a known or workable etch. A star marks what is bound to the surface. Each gas is the one written molecule, though some would condense or form dimers, as those of Al and Ga do strongly. Plane-wave PAW DFT on slabs in the DFT code, with no zero-point terms. A learned potential proposed the structures, r²SCAN+rVV10 converged them, and any other method is a single point on those. This sort of step hasn't been checked against measurements on surfaces. RPBE has no dispersion term, so can put a state that dispersion binds, as it does a large adsorbed molecule, far too high. The methods' agreement is therefore also counted without it. A search with twice the effort and another seed led DFT to a highest saddle or a product over 0.1 eV lower in 8 of 28 repeated cases (by up to 1.19 eV), and to another sort of outcome in 3. On bare oxides alone, it found a lower one in 4 of 7. Products in which the halogen has also taken the site of one of the surface's O weren't sought, so the series leave out the few that turned up. "], "members": [{"member": "amorphous SiO₂ with 1.4 free OH per nm²", "note": "O* + PF₅ → O–PF₄* + F*. The gas is bound as an adduct, by its P to the surface's O. The reacting Si is in a strained three-membered ring, so it's probably more reactive than most of a silica surface. It's on the prepared surface, which can rebuild to a lower form. Its own record lists a doubt.", "r²SCAN+rVV10": -0.62, "HSE06-D3(BJ)": -0.53, "rev-vdW-DF2": -0.44, "RPBE": 0.31, "ωB97M-V": -0.58}, {"member": "bare MgO(100)", "note": "O* + PF₅ → O–PF₄* + F*. The gas is bound as an adduct, by its P to the surface's O. Its own record lists a doubt.", "r²SCAN+rVV10": -2.9, "HSE06-D3(BJ)": -2.94, "rev-vdW-DF2": -2.47, "RPBE": -1.48, "ωB97M-V": -2.85}, {"member": "bare rutile SnO₂(110)", "note": "O* + PF₅ → O–PF₄* + F*. The gas is bound as an adduct, by its P to the surface's O. A ligand has all but passed to the surface. Its own record lists a doubt.", "r²SCAN+rVV10": -1.83, "HSE06-D3(BJ)": -1.7, "rev-vdW-DF2": -1.38, "RPBE": -0.37, "ωB97M-V": -1.88}, {"member": "bare wurtzite ZnO(10-10)", "note": "O* + PF₅ → O–PF₄* + F*. The gas is bound as an adduct, by its P to the surface's O.", "r²SCAN+rVV10": -2.02, "HSE06-D3(BJ)": -1.99, "rev-vdW-DF2": -1.59, "RPBE": -0.61, "ωB97M-V": -2.14}, {"member": "bare α-MoO₃(010)", "note": "O* + PF₅ → O–PF₄* + F*. The ligand lands beside the reacting atom. HSE06-D3(BJ) is less sure here. Its own record lists a doubt.", "r²SCAN+rVV10": -0.31, "HSE06-D3(BJ)": -0.25, "rev-vdW-DF2": -0.18, "RPBE": 0.27, "ωB97M-V": -0.29}], "agreement": {"margin": 0.03, "all methods but RPBE": {"on_each_member's_sign": {"agree": 5, "disagree": 0}, "on_each_pair's_order": {"agree": 10, "disagree": 0}}, "all methods": {"on_each_member's_sign": {"agree": 3, "disagree": 2}, "on_each_pair's_order": {"agree": 9, "disagree": 1}}, "HSE06-D3(BJ) against r²SCAN+rVV10": {"on_each_member's_sign": {"agree": 5, "disagree": 0}, "on_each_pair's_order": {"agree": 10, "disagree": 0}, "mean_difference": 0.054, "mean_absolute_difference_as_percent_of_the_mean_size": 4.6, "mean_absolute_difference_in_changes_between_members_as_percent_of_their_mean_size": 6.1}, "rev-vdW-DF2 against r²SCAN+rVV10": {"on_each_member's_sign": {"agree": 5, "disagree": 0}, "on_each_pair's_order": {"agree": 10, "disagree": 0}, "mean_difference": 0.324, "mean_absolute_difference_as_percent_of_the_mean_size": 21.1, "mean_absolute_difference_in_changes_between_members_as_percent_of_their_mean_size": 13.5}, "ωB97M-V against r²SCAN+rVV10": {"on_each_member's_sign": {"agree": 5, "disagree": 0}, "on_each_pair's_order": {"agree": 10, "disagree": 0}, "mean_difference": -0.012, "mean_absolute_difference_as_percent_of_the_mean_size": 3.6, "mean_absolute_difference_in_changes_between_members_as_percent_of_their_mean_size": 6.5}, "RPBE against r²SCAN+rVV10": {"on_each_member's_sign": {"agree": 3, "disagree": 2}, "on_each_pair's_order": {"agree": 9, "disagree": 1}, "mean_difference": 1.16, "mean_absolute_difference_as_percent_of_the_mean_size": 75.5, "mean_absolute_difference_in_changes_between_members_as_percent_of_their_mean_size": 34.2}}}, {"quantity": "the reaction energy, in eV", "methods_and_checks": ["A model of a step in thermal atomic layer etching. Materials and reagents are varied systematically, so this pair needn't be a known or workable etch. A star marks what is bound to the surface. Each gas is the one written molecule, though some would condense or form dimers, as those of Al and Ga do strongly. Plane-wave PAW DFT on slabs in the DFT code, with no zero-point terms. A learned potential proposed the structures, r²SCAN+rVV10 converged them, and any other method is a single point on those. This sort of step hasn't been checked against measurements on surfaces. RPBE has no dispersion term, so can put a state that dispersion binds, as it does a large adsorbed molecule, far too high. The methods' agreement is therefore also counted without it. A search with twice the effort and another seed led DFT to a highest saddle or a product over 0.1 eV lower in 8 of 28 repeated cases (by up to 1.19 eV), and to another sort of outcome in 3. On bare oxides alone, it found a lower one in 4 of 7. Products in which the halogen has also taken the site of one of the surface's O weren't sought, so the series leave out the few that turned up. "], "members": [{"member": "amorphous SiO₂ with 1.4 free OH per nm²", "note": "O* + PF₅ → O–PF₄* + F*. The reacting Si is in a strained three-membered ring, so it's probably more reactive than most of a silica surface. It's on the prepared surface, which can rebuild to a lower form. It's to the product of this one path. Its own record lists a doubt.", "r²SCAN+rVV10": -2.18, "HSE06-D3(BJ)": -2.13, "rev-vdW-DF2": -1.84, "RPBE": -0.91, "ωB97M-V": -2.11}, {"member": "bare MgO(100)", "note": "O* + PF₅ → O–PF₄* + F*. In its lowest product the halogen has also taken the site of an O, so its value isn't this step's alone."}, {"member": "bare rutile SnO₂(110)", "note": "O* + PF₅ → O–PF₄* + F*. Its own record lists a doubt.", "r²SCAN+rVV10": -1.82, "HSE06-D3(BJ)": -1.77, "rev-vdW-DF2": -1.41, "RPBE": -0.56, "ωB97M-V": -1.9}, {"member": "bare wurtzite ZnO(10-10)", "note": "O* + PF₅ → O–PF₄* + F*.", "r²SCAN+rVV10": -1.92, "HSE06-D3(BJ)": -1.83, "rev-vdW-DF2": -1.56, "RPBE": -0.85, "ωB97M-V": -2.04}, {"member": "bare α-MoO₃(010)", "note": "O* + PF₅ → O–PF₄* + F*. The ligand lands beside the reacting atom. HSE06-D3(BJ) is less sure here. Its own record lists a doubt.", "r²SCAN+rVV10": 0.38, "HSE06-D3(BJ)": 0.7, "rev-vdW-DF2": 0.58, "RPBE": 1.55, "ωB97M-V": 0.61}], "agreement": {"margin": 0.03, "all methods but RPBE": {"on_each_member's_sign": {"agree": 4, "disagree": 0}, "on_each_pair's_order": {"agree": 6, "disagree": 0}}, "all methods": {"on_each_member's_sign": {"agree": 4, "disagree": 0}, "on_each_pair's_order": {"agree": 6, "disagree": 0}}, "HSE06-D3(BJ) against r²SCAN+rVV10": {"on_each_member's_sign": {"agree": 4, "disagree": 0}, "on_each_pair's_order": {"agree": 6, "disagree": 0}, "mean_difference": 0.128, "mean_absolute_difference_as_percent_of_the_mean_size": 8.1, "mean_absolute_difference_in_changes_between_members_as_percent_of_their_mean_size": 10.9}, "rev-vdW-DF2 against r²SCAN+rVV10": {"on_each_member's_sign": {"agree": 4, "disagree": 0}, "on_each_pair's_order": {"agree": 6, "disagree": 0}, "mean_difference": 0.328, "mean_absolute_difference_as_percent_of_the_mean_size": 20.8, "mean_absolute_difference_in_changes_between_members_as_percent_of_their_mean_size": 8.4}, "ωB97M-V against r²SCAN+rVV10": {"on_each_member's_sign": {"agree": 4, "disagree": 0}, "on_each_pair's_order": {"agree": 6, "disagree": 0}, "mean_difference": 0.025, "mean_absolute_difference_as_percent_of_the_mean_size": 7.9, "mean_absolute_difference_in_changes_between_members_as_percent_of_their_mean_size": 15.4}, "RPBE against r²SCAN+rVV10": {"on_each_member's_sign": {"agree": 4, "disagree": 0}, "on_each_pair's_order": {"agree": 6, "disagree": 0}, "mean_difference": 1.19, "mean_absolute_difference_as_percent_of_the_mean_size": 75.7, "mean_absolute_difference_in_changes_between_members_as_percent_of_their_mean_size": 8.9}}}]}